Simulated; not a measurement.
{"property": "how strain changes a point defect's energies", "host": "monoclinic HfO2", "formula": "HfO2", "defect": "Nb on a site of Hf", "symbol": "Nb_Hf", "method": "Plane-wave PAW DFT, in a supercell of 144 sites with one k-point away from Γ, Gaussian smearing of 0.01 eV and no symmetry, at 0 K and without vibrations, dispersion or spin–orbit coupling. Each charge starts from its own lowest site, structure and spin, which a search of many sites, rebonded shapes and random moves had found in r²SCAN and HSE06, without strain and with an older build. HSE06 relaxed the atoms to 0.005 eV/Å without strain, and to 0.01 at each strain of the series. DD-r²SCAN and r²SCAN each moved the atoms again, without strain. Each method has its own lattice and elastic constants, and its cutoff's middle is 510 eV in HSE06, 570 eV in DD-r²SCAN and 570 eV in r²SCAN. DD-r²SCAN is a dielectric-dependent global hybrid on r²SCAN, whose 22.0% of exact exchange is the inverse of r²SCAN's optical permittivity. Each relaxed cell was searched for lower electronic states, with an open shell's net spin held. A strained one starts from the unstrained structure and magnetic order, so another form may come lower under strain. Dipoles come from the stress less the perfect supercell's, averaged over the defect's own symmetry. Charged formation energies have Kumagai and Oba's correction, with r²SCAN's static permittivity and its slope in the strain. Their dipoles take the band edge's own slope, in place of the program's estimated offset.", "known_error": "Against measurements, and as a share of their mean size, HSE06 missed the volumes of 12 dopants in Si, Ge, GaAs and diamond by 20% on average, the pressure shifts of 16 levels in Si, Ge, GaAs and InP by 19%, and the traceless dipoles of 6 defects in Si and diamond by 26%, with every clear sign right. Most of those levels' shifts are largely the band's own. No other host was checked, and so no oxide or nitride.", "definitions": "Strain and stress are positive in tension. The conventional cell's a lies along x and its b in the plane of x and y, and tensors are listed as xx, yy, zz, yz, xz and xy. The elastic dipole is minus the formation energy's slope in the strain, with the atoms' chemical potentials fixed. The relaxation volume is that energy's slope in the pressure, where 1 Å³ is 6.24 meV/GPa. It's the crystal's change of volume at a fixed number of sites. An atom's listed neighbours are only its nearest, and may leave out bonds that are over about a tenth longer. A charged defect's values depend on where its electrons go, and have the Fermi level tied to the valence band's top unless they name the conduction band. Where a strain splits either edge, dipoles and slopes take its mean, while the series takes the highest valence state and the lowest conduction one. Under biaxial strain the crystal is a film on the named plane with a free face, and under uniaxial stress a bar along the named direction with free sides, both by linear elasticity. The values hold only for the printed form and its copies under the host's symmetry. Any form on an unlike site or along an unlike bond wasn't strained, though it can lie close in energy and have slopes of the other sign.", "notes": ["All the methods share a supercell and k-point that needn't have the host's symmetry. Where an unpaired electron has nearly equal orbitals to choose from, that can pick one or turn the dipole."], "host_crystal": {"space_group": "P2_1/c", "a_b_c_Å": {"HSE06": [5.127, 5.174, 5.302], "DD-r²SCAN": [5.102, 5.164, 5.274], "r²SCAN": [5.113, 5.182, 5.295]}, "β_in_HSE06_degrees": 99.6, "volume_per_atom_Å3": {"HSE06": 11.56, "DD-r²SCAN": 11.42, "r²SCAN": 11.53}, "bulk_modulus_GPa": {"HSE06": 209, "DD-r²SCAN": 202, "r²SCAN": 195}, "elastic_constants_in_HSE06_GPa": {"C11": 358, "C12": 180, "C13": 107, "C15": 45, "C22": 421, "C23": 174, "C25": -9, "C33": 305, "C35": 2, "C44": 97, "C46": -11, "C55": 101, "C66": 141}, "band_gap_eV": {"HSE06": 5.72, "DD-r²SCAN": 6.59, "r²SCAN": 4.59}, "gap_under_pressure_meV_per_GPa": {"HSE06": 0.4, "DD-r²SCAN": 7.8, "r²SCAN": 5.4}, "dipole_to_add_per_unit_charge_for_the_conduction_band_in_HSE06_eV": [0.9, 1.7, -2.1, 0.0, -2.7, 0.0]}, "states": [{"charge": 1, "net_spin_μB": 0, "structure_in_HSE06": {"point_group_within_0.1_Å": "1", "in_words": "One Nb has 7 O at 1.91 to 2.25 Å, and lies on a site of Hf, which in the perfect crystal has 7 neighbours at a mean 2.15 Å.", "nearest_atoms_Å": ["Nb 0.00 0.00 0.00", "O -1.13 1.39 0.67", "O -1.60 -1.09 -0.28", "O 0.64 -1.43 1.32", "O -0.69 0.61 -1.84", "O 1.52 1.04 -0.93", "O 1.12 1.00 1.60", "O 1.09 -1.54 -1.21"]}, "Bader_charges_and_volumes_in_HSE06": "Nb +2.95 e and 8.9 Å³; the perfect host's Hf +2.77 e and 9.8 Å³; the perfect host's O -1.39 e and 12.5 Å³", "elastic_dipole_eV": {"HSE06": [-8.1, -4.5, -2.3, 0.6, 0.2, 0.9], "DD-r²SCAN": [-8.5, -4.5, -3.3, 0.5, 0.4, 1.0], "r²SCAN": [-7.5, -3.7, -2.6, 0.5, 0.3, 0.9]}, "relaxation_volume_Å3": {"HSE06": -3.8, "DD-r²SCAN": -4.5, "r²SCAN": -4.0}, "relaxation_volume_with_the_Fermi_level_at_the_conduction_band_Å3": {"HSE06": -3.7, "DD-r²SCAN": -3.2, "r²SCAN": -3.1}, "slopes_of_the_formation_energy": {"meV_per_%_of_biaxial_strain": {"(0 0 1)": {"HSE06": 105, "DD-r²SCAN": 100, "r²SCAN": 88}}, "meV_per_%_of_strain_under_uniaxial_stress": {"[1 0 0]": {"HSE06": 61, "DD-r²SCAN": 67, "r²SCAN": 60}}}}, {"charge": 0, "net_spin_μB": 1, "structure_in_HSE06": {"point_group_within_0.04_Å": "1", "in_words": "One Nb has 7 O at 2.00 to 2.25 Å, and lies on a site of Hf, which in the perfect crystal has 7 neighbours at a mean 2.15 Å. The largest moments, in μB, are 0.78 on Nb.", "nearest_atoms_Å": ["Nb 0.00 0.00 0.00", "O -1.16 1.45 0.74", "O -1.66 -1.15 -0.28", "O -0.71 0.62 -1.84", "O 1.57 1.08 -0.97", "O 0.62 -1.49 1.42", "O 1.13 1.01 1.64", "O 1.10 -1.57 -1.19"]}, "Bader_charges_and_volumes_in_HSE06": "Nb +2.56 e and 10.3 Å³", "elastic_dipole_eV": {"HSE06": [-2.8, -2.8, -1.4, 0.3, -1.1, 1.2], "DD-r²SCAN": [-2.4, -2.6, -0.8, 0.4, -1.3, 1.2], "r²SCAN": [-2.1, -2.4, -0.7, 0.4, -1.3, 1.2]}, "relaxation_volume_Å3": {"HSE06": -1.5, "DD-r²SCAN": -1.0, "r²SCAN": -0.9}, "slopes_of_the_formation_energy": {"meV_per_%_of_biaxial_strain": {"(0 0 1)": {"HSE06": 40, "DD-r²SCAN": 38, "r²SCAN": 34}}, "meV_per_%_of_strain_under_uniaxial_stress": {"[1 0 0]": {"HSE06": 10, "DD-r²SCAN": 6, "r²SCAN": 5}}}}, {"charge": -1, "net_spin_μB": 2, "structure_in_HSE06": {"point_group_within_0.04_Å": "1", "in_words": "One Nb has 7 O at 2.10 to 2.28 Å, and lies on a site of Hf, which in the perfect crystal has 7 neighbours at a mean 2.15 Å. The largest moments, in μB, are 1.50 on Nb.", "nearest_atoms_Å": ["Nb 0.00 0.00 0.00", "O -1.77 -1.11 -0.27", "O -1.25 1.53 0.78", "O -0.79 0.69 -1.86", "O 1.61 1.14 -1.01", "O 0.62 -1.52 1.50", "O 1.08 -1.58 -1.19", "O 1.13 1.06 1.67"]}, "Bader_charges_and_volumes_in_HSE06": "Nb +2.13 e and 12.1 Å³", "elastic_dipole_eV": {"HSE06": [4.9, 0.6, 0.2, -0.5, -1.9, -0.7], "DD-r²SCAN": [6.3, 1.3, 2.1, -0.5, -2.0, -0.8], "r²SCAN": [5.4, 0.8, 1.6, -0.5, -2.3, -0.6]}, "relaxation_volume_Å3": {"HSE06": 1.9, "DD-r²SCAN": 3.4, "r²SCAN": 3.0}, "relaxation_volume_with_the_Fermi_level_at_the_conduction_band_Å3": {"HSE06": 1.8, "DD-r²SCAN": 2.2, "r²SCAN": 2.1}, "slopes_of_the_formation_energy": {"meV_per_%_of_biaxial_strain": {"(0 0 1)": {"HSE06": -60, "DD-r²SCAN": -62, "r²SCAN": -54}}, "meV_per_%_of_strain_under_uniaxial_stress": {"[1 0 0]": {"HSE06": -55, "DD-r²SCAN": -67, "r²SCAN": -61}}}}], "levels": [{"transition": "(+1/0)", "above_the_valence_band_eV": {"HSE06": 3.75, "DD-r²SCAN": 4.15, "r²SCAN": 3.14}, "growth_of_its_distance_from_the_valence_band_meV_per_GPa": {"HSE06": 14, "DD-r²SCAN": 22, "r²SCAN": 19}, "growth_of_its_distance_from_the_conduction_band_meV_per_GPa": {"HSE06": -14, "DD-r²SCAN": -14, "r²SCAN": -14}}, {"transition": "(0/-1)", "above_the_valence_band_eV": {"HSE06": 4.51, "DD-r²SCAN": 4.91, "r²SCAN": 3.75}, "growth_of_its_distance_from_the_valence_band_meV_per_GPa": {"HSE06": 21, "DD-r²SCAN": 28, "r²SCAN": 24}, "growth_of_its_distance_from_the_conduction_band_meV_per_GPa": {"HSE06": -21, "DD-r²SCAN": -20, "r²SCAN": -19}}], "agreement_of_the_methods": "Each of the defect's volumes and slopes has 3 methods. Of the 15 that aren't close to zero, they agree on every sign, and their range is a median 16% of the largest size. They agree on the order of the charges' volumes.", "series_in_HSE06": {"hydrostatic_pressure": {"volume_change_%": [-1.5, 0.0, 1.5], "pressure_GPa": [3.05, 0.0, -3.16], "band_gap_eV": [5.732, 5.718, 5.723], "charge_+1": {"change_in_formation_energy_meV": [-82, 0, 65], "the_same_at_the_conduction_band_meV": [-69, 0, 69], "mean_distance_from_Nb_to_its_5_nearest_O_Å": [2.007, 2.008, 2.009]}, "charge_0": {"change_in_formation_energy_meV": [-27, 0, 31], "mean_distance_from_Nb_to_its_6_nearest_O_Å": [2.098, 2.106, 2.113]}, "charge_-1": {"change_in_formation_energy_meV": [49, 0, -28], "mean_distance_from_Nb_to_its_7_nearest_O_Å": [2.179, 2.19, 2.202]}, "(+1/0)_above_the_valence_band_eV": [3.805, 3.749, 3.715], "(0/-1)_above_the_valence_band_eV": [4.584, 4.508, 4.449]}, "biaxial_strain_on_(0 0 1)": {"strain_%": [-2.0, -1.0, 0.0, 1.0, 2.0], "stress_GPa": [-8.91, -4.41, 0.0, 4.24, 8.28], "volume_change_per_unit_strain": 1.08, "band_gap_eV": [5.882, 5.782, 5.718, 5.67, 5.63], "rise_of_the_valence_top_beyond_its_mean_slope_meV": [-37, -8, 0, -7, -28], "charge_+1": {"change_in_formation_energy_meV": [-258, -116, 0, 93, 165], "the_same_at_the_conduction_band_meV": [-94, -52, 0, 45, 77], "mean_distance_from_Nb_to_its_5_nearest_O_Å": [1.992, 2.001, 2.008, 2.015, 2.021]}, "charge_0": {"change_in_formation_energy_meV": [-91, -43, 0, 36, 65], "mean_distance_from_Nb_to_its_6_nearest_O_Å": [2.094, 2.1, 2.106, 2.111, 2.117]}, "charge_-1": {"change_in_formation_energy_meV": [125, 60, 0, -57, -112], "mean_distance_from_Nb_to_its_7_nearest_O_Å": [2.171, 2.181, 2.19, 2.2, 2.21]}, "(+1/0)_above_the_valence_band_eV": [3.915, 3.821, 3.749, 3.692, 3.648], "(0/-1)_above_the_valence_band_eV": [4.725, 4.611, 4.508, 4.415, 4.331]}, "uniaxial_stress_along_[1 0 0]": {"strain_%": [-1.0, 0.0, 1.0], "stress_GPa": [-2.48, 0.0, 2.59], "volume_change_per_unit_strain": 0.49, "band_gap_eV": [5.737, 5.718, 5.7], "charge_+1": {"change_in_formation_energy_meV": [-62, 0, 60], "the_same_at_the_conduction_band_meV": [-43, 0, 42], "mean_distance_from_Nb_to_its_5_nearest_O_Å": [2.007, 2.008, 2.009]}, "charge_0": {"change_in_formation_energy_meV": [-10, 0, 9], "mean_distance_from_Nb_to_its_6_nearest_O_Å": [2.104, 2.106, 2.108]}, "charge_-1": {"change_in_formation_energy_meV": [56, 0, -54], "mean_distance_from_Nb_to_its_7_nearest_O_Å": [2.188, 2.19, 2.193]}, "(+1/0)_above_the_valence_band_eV": [3.8, 3.749, 3.697], "(0/-1)_above_the_valence_band_eV": [4.574, 4.508, 4.445]}}, "run_times": ["HSE06 relaxation and search for lower states of the perfect supercell, in the DFT code (144 atoms): 42 s on one H200.", "HSE06 relaxation and search for lower states, in the DFT code, 3 runs (144 atoms): 1,431 to 7,205 s each on 16 vCPUs (AMD EPYC, Intel Xeon).", "HSE06 relaxations and searches for lower states under strain of the perfect supercell, in the DFT code, 2 runs (144 atoms): 76 to 92 s each on one H200.", "HSE06 relaxations and searches for lower states under strain of the perfect supercell, in the DFT code (144 atoms): 138 s on one H100.", "HSE06 relaxations and searches for lower states under strain, in the DFT code, 3 runs (144 atoms): 13,261 to 17,538 s each on 16 vCPUs (AMD EPYC, Intel Xeon).", "DD-r²SCAN relaxation and search for lower states of the perfect supercell, in the DFT code (144 atoms): 56 s on one H200.", "DD-r²SCAN relaxation and search for lower states, in the DFT code, 3 runs (144 atoms): 53 to 80 s each on one H100.", "r²SCAN relaxation and search for lower states of the perfect supercell, in the DFT code (144 atoms): 178 s on 16 vCPUs (AMD EPYC).", "r²SCAN relaxation and search for lower states, in the DFT code, 3 runs (144 atoms): 152 to 418 s each on 16 vCPUs (AMD EPYC, AMD EPYC 9755)."]}